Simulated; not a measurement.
{"series": "Adsorption of BH3 on α-Al₂O₃(0001)", "what_changes": "how the surface is ended", "about": "These values are gathered from the members' own records, and the series may have further members that aren't given here. A pair of members is compared in the methods that have both. The methods disagree on it if two put it in opposite orders, each by more than any stated margin, and it's otherwise too close to tell if one is within that margin. Signs are counted likewise. A percentage is null where the mean size is within the margin. Agreement between methods doesn't show that they're right.", "quantities": [{"quantity": "adsorption energy, in eV", "methods_and_checks": ["Plane-wave PAW DFT, with one adsorbate in a periodic slab's cell. A learned potential proposed the poses, r²SCAN+rVV10 relaxed the best, and the other functionals took its lowest structure, which they relaxed again on metals and left as it was elsewhere, so another form may be lower in them. Each value is for the lowest structure found in which the adsorbate stays whole, counted from the clean slab and the free adsorbate, and is negative for binding. A member that reacted in every start, or in effect in its lowest structure, is missing. Reactions weren't searched for and no barrier was calculated, so a member with no remark on a lower product may be only metastable too. Members can also differ in their cell, as each one's coverage shows, and unlike surfaces in their slab's thickness and in how fully they're ended."], "members": [{"member": "bare α-Al₂O₃(0001)", "note": "0.7 per nm²; B bonded to the surface's O at 1.56 Å; counted from the monomer, though its vapour can be largely dimers; its class is unchecked against measurements", "r²SCAN+rVV10": -1.96, "rev-vdW-DF2": -1.85, "RPBE-D3": -1.8, "HSE06-D3": -1.99, "ωB97M-V": -1.85}, {"member": "fluorinated α-Al₂O₃(0001), with 15.3 bridging F per nm²", "note": "0.7 per nm²; no bond to the surface; counted from the monomer, though its vapour can be largely dimers; its class is unchecked against measurements", "r²SCAN+rVV10": -0.21, "rev-vdW-DF2": -0.18, "RPBE-D3": -0.15, "HSE06-D3": -0.21, "ωB97M-V": -0.2}, {"member": "hydroxylated α-Al₂O₃(0001), with 15.3 bridging OH per nm²", "note": "0.7 per nm²; B bonded to the surface's O at 1.58 Å; counted from the monomer, though its vapour can be largely dimers; its class is unchecked against measurements", "r²SCAN+rVV10": -1.7, "rev-vdW-DF2": -1.63, "RPBE-D3": -1.58, "HSE06-D3": -1.74, "ωB97M-V": -1.62}], "agreement": {"margin": 0.05, "all methods": {"on_each_member's_sign": {"agree": 3, "disagree": 0}, "on_each_pair's_order": {"agree": 3, "disagree": 0}}, "rev-vdW-DF2 against r²SCAN+rVV10": {"on_each_member's_sign": {"agree": 3, "disagree": 0}, "on_each_pair's_order": {"agree": 3, "disagree": 0}, "mean_difference": 0.07, "mean_absolute_difference_as_percent_of_the_mean_size": 5.4, "mean_absolute_difference_in_changes_between_members_as_percent_of_their_mean_size": 4.6}, "RPBE-D3 against r²SCAN+rVV10": {"on_each_member's_sign": {"agree": 3, "disagree": 0}, "on_each_pair's_order": {"agree": 3, "disagree": 0}, "mean_difference": 0.113, "mean_absolute_difference_as_percent_of_the_mean_size": 8.8, "mean_absolute_difference_in_changes_between_members_as_percent_of_their_mean_size": 5.7}, "HSE06-D3 against r²SCAN+rVV10": {"on_each_member's_sign": {"agree": 3, "disagree": 0}, "on_each_pair's_order": {"agree": 3, "disagree": 0}, "mean_difference": -0.0233, "mean_absolute_difference_as_percent_of_the_mean_size": 1.8, "mean_absolute_difference_in_changes_between_members_as_percent_of_their_mean_size": 2.3}, "ωB97M-V against r²SCAN+rVV10": {"on_each_member's_sign": {"agree": 3, "disagree": 0}, "on_each_pair's_order": {"agree": 3, "disagree": 0}, "mean_difference": 0.0667, "mean_absolute_difference_as_percent_of_the_mean_size": 5.2, "mean_absolute_difference_in_changes_between_members_as_percent_of_their_mean_size": 5.7}}}]}